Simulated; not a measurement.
{"material": "P6₃/mmc V₂AlC(0001) on Fm-3m Rb₂PtCl₆(111)", "family": "metals on semiconductors and insulators", "design": {"substrate": "Rb2PtCl6", "film": "V2AlC", "fit": 1}, "method": "One abrupt interface between two stoichiometric slabs in vacuum, at 0 K, with the film strained to the substrate. Indices are on the axes of each space group's standard setting. Each crystal was relaxed beforehand in r²SCAN+rVV10 in VASP. The learned potential PET-MAD ranked its faces and endings, and with D3 chose the arrangement, and but for magnetic metals and some other magnets set the film's thinning and inner displacements and each slab's far face, which DFT holds as they are. r²SCAN+rVV10 in our DFT code (PAW, 480 eV, dipole correction) relaxed up to 6 Å on each side of the interface, and the same atoms of each slab alone, for up to three pairs of endings. The values are those of the pair with the highest work of separation less the cost of its two cuts, which is the potential's less what the bare slabs gain in DFT. Band edges are those of the unstrained bulk crystals in HSE06, plus any spin–orbit shift from r²SCAN in VASP, lined up by the atoms' potentials in each slab's middle, and followed to the interface along any field there.", "check_against_measurements": {"summary": "The barriers were compared with published measurements on 249 pairs, whatever face was measured and with a pair's two barriers related by its measured gap, and were 0.45 eV off for electrons and 0.53 for holes (root mean square), with the largest misses on wide gaps. Their differences between two substrates under one metal beat predicting none, though for electrons only narrowly without the gaps of over 5 eV, but those between two metals on one substrate didn't: they were 0.44 eV off against 0.38, though 70% of those measured at 0.2 eV or more had the right sign. The works were compared with those of 62 pairs, mostly from liquid drops on ceramics or glass and then raised by 28% (the median by which the solid metals' calculated surface energies exceed their liquids' measured surface tensions), and were 0.76 J/m² too high on average, most of all on nitrides, SiC and diamond, and their differences were worse than predicting none (1.04 against 0.54 J/m²). The dipole is unchecked. Where two metals' barriers were calculated to differ by 0.65 eV or more, the measured difference was typically a third of that, so a ranking of metals is the calculation's, and may not hold in real contacts. The 25 electron barriers that were calculated at 0.6 eV or less, with 1.5 eV or more for holes, were 0.5 eV too low on average. About a fifth of the library was added after this comparison: most of its magnets, ordered alloys and semimetals, every crystal of over 24 atoms, and those with Pr, Nd or a noble gas. Eleven electron barriers with those metals, seven of them Cr's, were then 0.77 eV off, or 0.43 without Cr on BN, which was 2.2 eV too low. Three more were stopped unfinished.", "properties": {"electron barrier": {"bar": "missed, with an error in a change of substrate of 0.63 eV, against a bar of 0.40 and 1.31 for predicting no change", "least_change_taken_as_resolved": "0.65 eV"}, "hole barrier": {"bar": "missed, with an error in a change of substrate of 0.80 eV, against a bar of 0.40 and 1.71 for predicting no change", "least_change_taken_as_resolved": "0.8 eV"}}, "failed": {"a barrier's change between two metals on one substrate": "an error of 0.44 eV, against a bar of 0.40 and 0.38 for predicting no change", "work of separation": "an error in a change of 1.04 J/m², against a bar of 0.45 and 0.54 for predicting no change"}}, "known_limit": "Against measurements of liquid metals on crystals with a gap, this method's works of separation did worse than predicting no change. They are those of ideal, clean faces, and can be many times the measured ones, above all on diamond, SiC and nitrides. Our DFT code often warns that a k-mesh, which is shifted off Γ, lacks the crystal's symmetry. For 107 bulk crystals with that warning, the HSE06 gaps were within 0.1 eV of VASP's. Its effect on the slabs is untested.", "warnings": ["Nothing tests how far the two crystals would react in time, or whether this interface could be grown. Other faces, endings or oxygen contents can give very different values."], "caution": "Some of these results are doubtful; see the notes after them.", "substrate": {"formula": "Rb2PtCl6", "space_group": "Fm-3m", "lattice_lengths_A": [9.836, 9.836, 9.836], "face": "(111)", "cells_in_the_ending": 1, "outer_planes_before_relaxing": "RbCl₃, Pt at 1.4 Å, RbCl₃ at 2.8 Å", "on_the_relaxed_bare_face": "each element's outermost atom lies at a depth of 0.0 Å for Cl, 0.1 Å for Rb and 1.3 Å for Pt", "hse06_gap_eV": 3.02, "r2scan_rvv10_gap_without_spin_orbit_coupling_eV": 2.03, "spin_orbit_coupling_included": true, "bare_ionisation_energy_eV": 7.38, "bare_electron_affinity_eV": 4.36}, "film": {"formula": "V2AlC", "space_group": "P6_3/mmc", "lattice_lengths_A": [2.88, 2.88, 13.097], "face": "(0001)", "cells_in_the_ending": 1, "outer_planes_before_relaxing": "V, C at 1.1 Å, V at 2.3 Å", "on_the_relaxed_bare_face": "each element's outermost atom lies at a depth of 0.0 Å for V, 1.0 Å for C and 4.2 Å for Al", "note": "The lattice lengths are the unstrained crystal's, and the bare levels the strained film's.", "bare_work_function_eV": 4.79}, "fit": "16 cells of V₂AlC(0001) on 3 of Rb₂PtCl₆(111), with [2-1-10] along [1-21], in 125.7 Å² and 236 atoms; the film is strained by +4.6% and +4.6% in the plane and −2.9% along its normal", "values": {"electron_barrier_eV": 0.99, "hole_barrier_eV": 2.02, "work_of_separation_J_per_m2": 1.85, "shortest_distance_across_A": 2.39, "interface_dipole_eV": -0.57}, "standard_errors": {}, "definitions": {"electron_barrier_eV": "The substrate's conduction edge less the Fermi level.", "hole_barrier_eV": "The Fermi level less the substrate's valence edge.", "work_of_separation_J_per_m2": "The energy to part the interface into two relaxed slabs, with the film still strained.", "shortest_distance_across_A": "The shortest distance between an atom of the substrate and one of the film.", "interface_dipole_eV": "How far joining raises the film's levels against the substrate's, from where a common vacuum level puts them."}, "search": ["the learned potential PET-MAD, with D3's dispersion, relaxed 32 placings of 2 pairs of endings, and has a work of separation of 2.22 J/m² for this one", "Rb₂PtCl₆ ends, before relaxing and in one cell of its face, in RbCl₃, Pt at 1.4 Å, RbCl₃ at 2.8 Å", "V₂AlC ends, before relaxing and in one cell of its face, in V, C at 1.1 Å, V at 2.3 Å"], "other_endings": ["in the same DFT with V₂AlC ending in Al, V at 2.1 Å, which ranks 0.70 J/m² behind: electron barrier 1.03 eV, hole barrier 1.99 eV, dipole −1.22 eV and work of separation 1.10 J/m², with a bare work function of 4.17 eV for V₂AlC and Al–Cl nearest across (its joined cell's furthest atom, of Cl, moved 2.68 Å; less sure, for a rearranged joined cell and the start of a reaction or of mixing)"], "bonding": "shortest distance across 2.39 Å (V–Cl, the film's atom first); contacts within 1.17 times their covalent radii and 0.7 Å of both atoms' shortest: V–Cl 16.7 per nm² at 2.39–2.82 Å, V–Rb 0.8 per nm² at 3.08 Å", "structure": {"cell_A": [[0.0, 12.046, 0.0], [-10.432, -6.023, 0.0], [0.0, 0.0, 48.0]], "symbols": "Rb Cl Cl Cl Pt Cl Cl Cl Rb Rb Cl Cl Cl Pt Cl Cl Cl Rb Rb Cl Cl Cl Pt Cl Cl Cl Rb Rb Cl Cl Cl Pt Cl Cl Cl Rb Rb Cl Cl Cl Pt Cl Cl Cl Rb Rb Cl Cl Cl Pt Cl Cl Cl Rb Rb Cl Cl Cl Pt Cl Cl Cl Rb Rb Cl Cl Cl Pt Cl Cl Cl Rb Rb Cl Cl Cl Pt Cl Cl Cl Rb Rb Cl Cl Cl Pt Cl Cl Cl Rb Rb Cl Cl Cl Pt Cl Cl Cl Rb Rb Cl Cl Cl Pt Cl Cl Cl Rb Al V C V Al V C V Al V C V Al V C V Al V C V Al V C V Al V C V Al V C V Al V C V Al V C V Al V C V Al V C V Al V C V Al V C V Al V C V Al V C V Al V C V Al V C V Al V C V Al V C V Al V C V Al V C V Al V C V Al V C V Al V C V Al V C V Al V C V Al V C V Al V C V Al V C V Al V C V Al V C V", "substrate_atoms": 108, "positions_from_the_learned_potential_A": [[-6.95, 4.01, 7.47], [-1.65, 0.96, 7.37], [-3.48, 4.11, 7.36], [-5.3, 0.96, 7.37], [-6.95, 0.0, 8.71], [-8.79, 5.08, 10.08], [-6.95, 1.9, 10.08], [-5.12, 5.07, 10.08], [-3.47, 2.01, 10.18], [-6.95, 0.0, 13.02], [-5.13, 2.96, 13.09], [-3.48, 0.1, 13.09], [-1.83, 2.96, 13.09], [-3.48, 2.01, 14.44], [-1.83, 1.06, 15.78], [-3.48, 3.91, 15.78], [-5.13, 1.06, 15.78], [-6.95, 4.02, 15.86], [-3.48, 2.01, 18.7], [-8.6, 4.97, 18.77], [-6.95, 2.11, 18.77], [-5.31, 4.97, 18.77], [-6.95, 4.02, 20.12], [-5.31, 3.06, 21.46], [-6.95, 5.92, 21.46], [-8.6, 3.06, 21.46], [-6.95, 0.0, 21.54], [-6.95, 3.97, 24.13], [-1.37, 1.1, 24.79], [-3.47, 3.97, 24.29], [-5.27, 1.01, 24.8], [-6.94, 0.38, 26.26], [-8.73, 5.35, 27.99], [-6.75, 2.38, 27.59], [-4.88, 5.4, 28.13], [-3.33, 2.36, 26.77], [-10.43, -2.01, 7.47], [-5.13, 6.98, 7.37], [-6.95, -1.91, 7.36], [-8.77, -5.07, 7.37], [-10.43, 6.02, 8.71], [-1.83, 5.08, 10.08], [-10.43, -4.13, 10.08], [-8.59, -0.95, 10.08], [-6.95, -4.01, 10.18], [-10.43, 6.02, 13.02], [-8.6, -3.06, 13.09], [-6.95, 6.13, 13.09], [-5.31, 8.98, 13.09], [-6.95, -4.02, 14.44], [-5.31, 7.08, 15.78], [-6.95, -2.11, 15.78], [-8.6, -4.97, 15.78], [-10.43, -2.01, 15.86], [-6.95, -4.02, 18.7], [-1.65, 4.97, 18.77], [-10.43, -3.91, 18.77], [-8.78, -1.06, 18.77], [-0.0, 4.02, 20.12], [-8.78, -2.96, 21.46], [0.0, 5.92, 21.46], [-1.65, 3.06, 21.46], [-10.43, 6.02, 21.54], [-0.06, 4.16, 24.15], [-5.07, 6.92, 24.93], [-6.98, -1.63, 25.11], [-8.61, 6.96, 24.88], [-10.29, -5.93, 26.23], [-1.59, 5.38, 27.63], [-10.24, -3.53, 28.25], [-8.5, -0.41, 28.06], [-6.84, -3.91, 27.02], [-3.47, 10.04, 7.47], [-8.61, 0.96, 7.37], [-10.43, 4.11, 7.36], [-1.82, 6.98, 7.37], [-3.47, 6.02, 8.71], [-5.31, -0.95, 10.08], [-3.48, 7.92, 10.08], [-1.64, 11.1, 10.08], [-10.43, 2.01, 10.18], [-3.48, 6.02, 13.02], [-1.65, 8.98, 13.09], [0.0, 6.13, 13.09], [-8.78, 2.96, 13.09], [0.0, 8.03, 14.44], [-8.78, 1.06, 15.78], [-10.43, 3.91, 15.78], [-1.65, 7.08, 15.78], [-3.48, 10.04, 15.86], [0.0, 8.03, 18.7], [-5.13, -1.06, 18.77], [-3.48, 8.13, 18.77], [-1.83, -1.06, 18.77], [-3.48, 10.04, 20.12], [-1.83, 9.09, 21.46], [-3.48, -0.1, 21.46], [-5.13, -2.96, 21.46], [-3.48, 6.02, 21.54], [-3.36, -1.92, 24.17], [-8.74, 1.06, 24.54], [-0.03, 10.12, 24.35], [-1.92, 7.01, 24.75], [-3.38, 6.1, 26.26], [-4.96, -0.56, 28.26], [-3.19, 8.54, 28.18], [-1.59, -0.58, 27.66], [-10.39, 2.31, 26.74], [-7.6, 6.97, 40.64], [-6.74, 5.46, 38.47], [-8.48, 5.46, 37.41], [-7.61, 6.97, 36.34], [-6.74, 5.46, 34.21], [-7.61, 6.97, 32.09], [-8.45, 5.49, 31.07], [-6.76, 5.48, 29.96], [-7.6, -2.07, 40.64], [-6.74, -3.57, 38.47], [-8.48, -3.57, 37.41], [-7.61, -2.07, 36.34], [-6.74, -3.58, 34.21], [-7.61, -2.07, 32.1], [-8.52, -3.58, 31.02], [-6.74, -3.58, 30.14], [-7.6, 0.95, 40.64], [-6.74, -0.56, 38.47], [-8.48, -0.56, 37.41], [-7.61, 0.94, 36.34], [-6.74, -0.57, 34.21], [-7.61, 0.96, 32.08], [-8.47, -0.59, 31.1], [-6.78, -0.59, 29.96], [-7.6, 3.96, 40.64], [-6.74, 2.45, 38.47], [-8.48, 2.45, 37.41], [-7.61, 3.95, 36.34], [-6.74, 2.45, 34.21], [-7.6, 3.94, 32.06], [-8.49, 2.45, 30.9], [-6.76, 2.44, 29.94], [-4.99, 8.48, 40.64], [-4.13, 6.97, 38.47], [-5.87, 6.97, 37.41], [-5.0, 8.47, 36.34], [-4.13, 6.96, 34.21], [-5.01, 8.46, 32.11], [-5.85, 6.94, 31.01], [-4.12, 7.02, 29.95], [-4.99, -0.56, 40.64], [-4.13, -2.07, 38.47], [-5.87, -2.07, 37.41], [-5.0, -0.56, 36.34], [-4.13, -2.07, 34.21], [-5.0, -0.55, 32.1], [-5.85, -2.04, 31.02], [-4.12, -2.11, 29.98], [-4.99, 2.45, 40.64], [-4.13, 0.94, 38.47], [-5.87, 0.94, 37.41], [-5.0, 2.45, 36.34], [-4.13, 0.94, 34.21], [-4.98, 2.45, 32.03], [-5.91, 0.94, 30.97], [-4.18, 0.86, 30.02], [-4.99, 5.46, 40.64], [-4.13, 3.95, 38.47], [-5.87, 3.96, 37.41], [-5.0, 5.46, 36.34], [-4.13, 3.95, 34.21], [-5.0, 5.45, 32.09], [-5.9, 3.95, 30.96], [-4.17, 4.03, 30.01], [-2.38, 9.98, 40.64], [-1.52, 8.47, 38.47], [-3.26, 8.47, 37.41], [-2.39, 9.98, 36.34], [-1.52, 8.47, 34.21], [-2.38, 9.99, 32.1], [-3.3, 8.47, 31.13], [-1.68, 8.47, 30.04], [-2.38, 0.95, 40.64], [-1.52, -0.56, 38.47], [-3.26, -0.56, 37.41], [-2.39, 0.94, 36.34], [-1.52, -0.57, 34.21], [-2.4, 0.97, 32.04], [-3.25, -0.59, 31.0], [-1.51, -0.58, 29.98], [-2.38, 3.96, 40.64], [-1.52, 2.45, 38.47], [-3.26, 2.45, 37.41], [-2.39, 3.95, 36.34], [-1.52, 2.45, 34.21], [-2.4, 3.94, 32.04], [-3.27, 2.45, 30.89], [-1.43, 2.46, 30.02], [-2.38, 6.97, 40.64], [-1.52, 5.46, 38.47], [-3.26, 5.46, 37.41], [-2.39, 6.97, 36.34], [-1.52, 5.46, 34.21], [-2.38, 6.95, 32.09], [-3.26, 5.49, 30.98], [-1.53, 5.49, 29.96], [-10.21, 5.46, 40.64], [-9.35, 3.95, 38.47], [-0.65, 9.98, 37.41], [-10.22, 5.46, 36.34], [-9.35, 3.95, 34.21], [-10.22, 5.46, 32.08], [-0.65, 9.97, 30.93], [-9.29, 4.08, 30.0], [-10.21, -3.57, 40.64], [-9.35, -5.08, 38.47], [-0.65, 0.94, 37.41], [-10.22, -3.57, 36.34], [-9.35, -5.08, 34.21], [-10.22, -3.58, 32.09], [-0.63, 0.92, 30.98], [-9.31, -5.1, 29.94], [-10.21, -0.56, 40.64], [-9.35, -2.07, 38.47], [-0.65, 3.96, 37.41], [-10.22, -0.56, 36.34], [-9.35, -2.07, 34.21], [-10.24, -0.55, 32.09], [-0.64, 3.99, 30.98], [-9.33, -2.05, 29.97], [-10.21, 2.45, 40.64], [-9.35, 0.94, 38.47], [-0.65, 6.97, 37.41], [-10.22, 2.45, 36.34], [-9.35, 0.94, 34.21], [-10.21, 2.45, 32.01], [-0.65, 6.98, 30.92], [-9.27, 0.82, 30.01]], "relaxed_positions_A": [[-6.95, 4.01, 7.47], [-1.65, 0.96, 7.37], [-3.48, 4.11, 7.36], [-5.3, 0.96, 7.37], [-6.95, 0.0, 8.71], [-8.79, 5.08, 10.08], [-6.95, 1.9, 10.08], [-5.12, 5.07, 10.08], [-3.47, 2.01, 10.18], [-6.95, 0.0, 13.02], [-5.13, 2.96, 13.09], [-3.48, 0.1, 13.09], [-1.83, 2.96, 13.09], [-3.48, 2.01, 14.44], [-1.83, 1.06, 15.78], [-3.48, 3.91, 15.78], [-5.13, 1.06, 15.78], [-6.95, 4.02, 15.86], [-3.48, 2.01, 18.7], [-8.6, 4.97, 18.77], [-6.95, 2.11, 18.77], [-5.31, 4.97, 18.77], [-6.95, 4.02, 20.12], [-5.31, 3.06, 21.46], [-6.95, 5.92, 21.46], [-8.6, 3.06, 21.46], [-6.95, 0.0, 21.54], [-7.0, 3.91, 24.16], [-1.32, 1.09, 24.8], [-3.45, 3.9, 24.17], [-5.32, 1.0, 24.8], [-6.95, 0.35, 26.3], [-8.73, 5.36, 27.99], [-6.83, 2.4, 27.53], [-4.83, 5.37, 28.12], [-3.33, 2.39, 26.72], [-10.43, -2.01, 7.47], [-5.13, 6.98, 7.37], [-6.95, -1.91, 7.36], [-8.77, -5.07, 7.37], [-10.43, 6.02, 8.71], [-1.83, 5.08, 10.08], [-10.43, -4.13, 10.08], [-8.59, -0.95, 10.08], [-6.95, -4.01, 10.18], [-10.43, 6.02, 13.02], [-8.6, -3.06, 13.09], [-6.95, 6.13, 13.09], [-5.31, 8.98, 13.09], [-6.95, -4.02, 14.44], [-5.31, 7.08, 15.78], [-6.95, -2.11, 15.78], [-8.6, -4.97, 15.78], [-10.43, -2.01, 15.86], [-6.95, -4.02, 18.7], [-1.65, 4.97, 18.77], [-10.43, -3.91, 18.77], [-8.78, -1.06, 18.77], [0.0, 4.02, 20.12], [-8.78, -2.96, 21.46], [0.0, 5.92, 21.46], [-1.65, 3.06, 21.46], [-10.43, 6.02, 21.54], [-0.06, 4.17, 24.2], [-5.11, 6.82, 24.93], [-6.99, -1.66, 25.13], [-8.58, 6.92, 24.86], [-10.25, -5.9, 26.25], [-1.53, 5.42, 27.57], [-10.25, -3.5, 28.28], [-8.51, -0.37, 28.05], [-6.83, -3.93, 27.05], [-3.47, 10.04, 7.47], [-8.61, 0.96, 7.37], [-10.43, 4.11, 7.36], [-1.82, 6.98, 7.37], [-3.47, 6.02, 8.71], [-5.31, -0.95, 10.08], [-3.48, 7.92, 10.08], [-1.64, 11.1, 10.08], [-10.43, 2.01, 10.18], [-3.48, 6.02, 13.02], [-1.65, 8.98, 13.09], [0.0, 6.13, 13.09], [-8.78, 2.96, 13.09], [0.0, 8.03, 14.44], [-8.78, 1.06, 15.78], [-10.43, 3.91, 15.78], [-1.65, 7.08, 15.78], [-3.48, 10.04, 15.86], [0.0, 8.03, 18.7], [-5.13, -1.06, 18.77], [-3.48, 8.13, 18.77], [-1.83, -1.06, 18.77], [-3.48, 10.04, 20.12], [-1.83, 9.09, 21.46], [-3.48, -0.1, 21.46], [-5.13, -2.96, 21.46], [-3.48, 6.02, 21.54], [-3.34, -1.91, 24.22], [-8.79, 0.99, 24.32], [-0.09, 10.09, 24.17], [-1.98, 7.01, 24.72], [-3.39, 6.11, 26.27], [-4.89, -0.51, 28.31], [-3.17, 8.55, 28.21], [-1.56, -0.66, 27.61], [-10.3, 2.34, 26.57], [-7.58, 6.99, 40.62], [-6.72, 5.48, 38.46], [-8.45, 5.48, 37.39], [-7.59, 6.98, 36.32], [-6.71, 5.48, 34.2], [-7.6, 6.97, 32.09], [-8.45, 5.47, 31.04], [-6.75, 5.51, 29.99], [-7.58, -2.05, 40.62], [-6.72, -3.56, 38.46], [-8.45, -3.55, 37.39], [-7.59, -2.05, 36.32], [-6.71, -3.56, 34.2], [-7.59, -2.04, 32.09], [-8.47, -3.55, 31.02], [-6.72, -3.56, 30.1], [-7.58, 0.96, 40.62], [-6.72, -0.54, 38.46], [-8.45, -0.54, 37.39], [-7.59, 0.96, 36.32], [-6.71, -0.55, 34.2], [-7.57, 0.98, 32.06], [-8.46, -0.53, 31.07], [-6.75, -0.58, 29.98], [-7.58, 3.98, 40.62], [-6.72, 2.47, 38.46], [-8.45, 2.47, 37.39], [-7.59, 3.97, 36.32], [-6.71, 2.46, 34.2], [-7.58, 3.95, 32.05], [-8.45, 2.47, 30.93], [-6.7, 2.45, 29.95], [-4.97, 8.49, 40.62], [-4.11, 6.98, 38.46], [-5.85, 6.99, 37.39], [-4.98, 8.49, 36.32], [-4.11, 6.98, 34.2], [-4.97, 8.48, 32.1], [-5.83, 6.97, 31.0], [-4.08, 7.06, 29.98], [-4.97, -0.54, 40.62], [-4.11, -2.05, 38.46], [-5.85, -2.05, 37.39], [-4.98, -0.54, 36.32], [-4.11, -2.05, 34.2], [-4.98, -0.54, 32.08], [-5.84, -2.04, 31.02], [-4.1, -2.1, 30.01], [-4.97, 2.47, 40.62], [-4.11, 0.96, 38.46], [-5.85, 0.96, 37.39], [-4.98, 2.47, 36.32], [-4.11, 0.96, 34.2], [-4.98, 2.47, 32.07], [-5.86, 0.96, 30.97], [-4.1, 0.97, 30.05], [-4.97, 5.48, 40.62], [-4.11, 3.97, 38.46], [-5.85, 3.97, 37.39], [-4.98, 5.48, 36.32], [-4.11, 3.97, 34.2], [-4.98, 5.47, 32.06], [-5.86, 3.97, 30.95], [-4.09, 3.95, 30.03], [-2.36, 10.0, 40.62], [-1.5, 8.49, 38.46], [-3.24, 8.49, 37.39], [-2.37, 10.0, 36.32], [-1.5, 8.49, 34.2], [-2.35, 10.01, 32.09], [-3.22, 8.49, 31.12], [-1.56, 8.48, 30.03], [-2.36, 0.96, 40.62], [-1.5, -0.54, 38.46], [-3.24, -0.54, 37.39], [-2.37, 0.96, 36.32], [-1.5, -0.55, 34.2], [-2.37, 0.98, 32.09], [-3.22, -0.56, 30.99], [-1.5, -0.52, 29.99], [-2.36, 3.98, 40.62], [-1.5, 2.47, 38.46], [-3.24, 2.47, 37.39], [-2.37, 3.97, 36.32], [-1.5, 2.46, 34.2], [-2.37, 3.97, 32.08], [-3.23, 2.47, 31.05], [-1.5, 2.47, 30.05], [-2.36, 6.99, 40.62], [-1.5, 5.48, 38.46], [-3.24, 5.48, 37.39], [-2.37, 6.98, 36.32], [-1.5, 5.48, 34.2], [-2.35, 6.96, 32.08], [-3.23, 5.49, 30.97], [-1.51, 5.47, 29.96], [-10.18, 5.48, 40.62], [-9.32, 3.97, 38.46], [-0.63, 10.0, 37.39], [-10.19, 5.48, 36.32], [-9.32, 3.97, 34.2], [-10.19, 5.48, 32.06], [-0.63, 10.0, 30.94], [-9.31, 4.01, 30.0], [-10.18, -3.55, 40.62], [-9.32, -5.06, 38.46], [-0.63, 0.96, 37.39], [-10.19, -3.56, 36.32], [-9.32, -5.06, 34.2], [-10.19, -3.55, 32.08], [-0.62, 0.95, 30.98], [-9.29, -5.07, 29.98], [-10.18, -0.54, 40.62], [-9.32, -2.05, 38.46], [-0.63, 3.97, 37.39], [-10.19, -0.54, 36.32], [-9.32, -2.05, 34.2], [-10.21, -0.54, 32.07], [-0.62, 4.0, 30.98], [-9.28, -2.02, 29.99], [-10.18, 2.47, 40.62], [-9.32, 0.96, 38.46], [-0.63, 6.99, 37.39], [-10.19, 2.47, 36.32], [-9.32, 0.96, 34.2], [-10.19, 2.47, 32.06], [-0.63, 6.98, 30.95], [-9.3, 0.92, 30.0]], "largest_force_eV_per_A": 0.042}, "notes_on_the_results": {"warnings": ["The joined cell has rearranged, moving an atom of Cl in Rb₂PtCl₆ by 1.3 Å, and another search could end elsewhere.", "The crystals have begun to react or mix, and the values include that. These atoms have lost at least half of their shortest bonds to their own crystal, and are bonded to the other: 2 Cl of Rb₂PtCl₆ (from Pt to V)."]}, "run_times": ["structure search with the learned potential PET-MAD and D3 (236 atoms): 486 s on 16 vCPUs (AMD EPYC).", "r²SCAN+rVV10 potentials and edges of a bulk crystal in our DFT code (9 atoms): 17 s on 16 vCPUs (Intel Xeon).", "HSE06 band edges of a bulk crystal in our DFT code (9 atoms): 9 s on 16 vCPUs (AMD EPYC).", "r²SCAN+rVV10 relaxation of a slab in our DFT code, 5 runs (108 to 236 atoms): 82 to 1,818 s each on 16 vCPUs (AMD EPYC, Intel Xeon).", "r²SCAN+rVV10 single point of a slab in our DFT code, 2 runs (236 atoms): 471 to 581 s each on 60 vCPUs (Intel Xeon).", "r²SCAN+rVV10 single point of a slab in our DFT code, 3 runs (108 to 128 atoms): 146 to 277 s each on 16 vCPUs (AMD EPYC, Intel Xeon)."]}